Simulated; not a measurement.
{"formula": "MnSbTe", "space_group": "P2_1/c", "property": "magnetic ground state among collinear orders", "method": {"name": "r²SCAN+rVV10", "program": "dft", "known_error": "On metals of V to Ni other than oxides and halides in our tests, it told rightly whether a magnet has a net moment or is an antiferromagnet in 82 of 96, made strong magnets' net moments 14% too large on average, and gave moments to 13 of 22 that have no magnetic order. Its competing phases and elements may have used any of our builds. Put on one zero, their energies agreed within 0.13 meV per atom in nine of ten, but about one magnetic run in fifty ended in another state."}, "notes": ["The moments are spins alone, and a site's is that within a sphere whose radius is about 0.4 of its atom's shortest bond.", "The values with spin–orbit coupling rest on a further run, with no atom moved and the spins started along c. All the others leave it out.", "The polarisation is averaged over about 0.1 eV.", "Moments that are too large can reverse the polarisation's sign, as they do in iron.", "In our tests, without rVV10, r²SCAN made most magnetic metals' net moments too large, a few by over half. A weak moment can be several times too large, and even a large one may not be real.", "r²SCAN's large moments on Mn made several metals' volumes over 5% too large in our tests."], "caution": "Some of these results are doubtful; see the notes after them.", "values": {"magnetic_order": "ferromagnetic", "kind_of_order_is_decided_in_this_method": true, "net_moment_μB_per_formula_unit": 4.0, "magnetisation_T": 0.59, "site_moments_μB": {"Mn": 4.07, "Sb": -0.14}, "spin_polarisation_at_fermi_level_percent": 71, "with_spin_orbit": {"sizes_of_spin_moments_μB": {"Mn": 4.07}, "net_spin_moment_μB_per_formula_unit": 4.0}, "without_it_on_the_same_k_points": {"sizes_of_spin_moments_μB": {"Mn": 4.08}, "net_spin_moment_μB_per_formula_unit": 4.0}, "list_of_orders": [{"order": "parallel spins", "energy_meV_per_magnetic_atom": 0}, {"order": "spins opposed in all of the Mn–Mn pairs at 4.08 Å, none at 4.23 Å and all at 4.86 Å", "energy_meV_per_magnetic_atom": 15.3}, {"order": "spins opposed in none of the Mn–Mn pairs at 4.08 Å, none at 4.23 Å and half at 4.86 Å", "energy_meV_per_magnetic_atom": 65}, {"order": "spins opposed in all of the Mn–Mn pairs at 4.08 Å, none at 4.23 Å and half at 4.86 Å", "energy_meV_per_magnetic_atom": 73}]}, "structure": {"cell": {"a": 6.966, "b": 6.876, "c": 6.943, "beta": 106.64}, "sites": [["Mn", "4e", 0.2452, 0.0004, 0.2461], ["Sb", "4e", 0.359, 0.6323, 0.1435], ["Te", "4e", 0.1557, 0.12, 0.8427]], "relaxed_in": "r²SCAN+rVV10", "starting_structure": "a guess, made by putting other elements into another crystal's structure, and relaxing or resizing it with learned potentials"}, "ground_state": {"method": "r²SCAN+rVV10", "program": "dft", "energy_above_hull_meV_per_atom": 122}, "notes_on_the_results": {"notes": ["By their coarse meshes of k-points, the list's energies can be several meV off.", "This is the lowest state found from 12 collinear starts. The list's distances and energies, per Mn, are from rougher runs with fewer k-points, on the structure relaxed from parallel spins. With the two compared states relaxed and with the full k-points, the best other state lies 6.5 meV per Mn higher. The best other state turns over less often than the simplest orders do, as with two layers up and two down, or unevenly, as with one spin in four. Against parallel spins, the lowest of the simplest lies at +54 meV per Mn with the full k-points. The list leaves out further states, from +79 up.", "The best other state, which lay at +15.3 meV per Mn in the rougher runs, has relaxed into a structure that differs from the ground state's by a strain of up to 2.3% and shifts of up to 0.05 Å. A start with parallel spins that is relaxed from there reaches no clearly lower form.", "The minority spin has a gap of 0.36 eV, with the Fermi level within 0.05 eV of its upper edge."]}}